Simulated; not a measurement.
{"formula": "RbLu(SeO3)2", "space_group": "P6_3mc", "property": "orbital make-up of the electronic states", "method": {"name": "r²SCAN, with Löwdin's projections of the states", "program": "our DFT code", "known_error": "In our tests on 61 crystals, our DFT code and VASP agreed within 0.05 eV on a centre and 1 point on a share nine times in ten, but another choice of orbitals often changes a share by 10 to 60% of itself, and typically moves a centre by 0.1 eV, or by 0.3 for an early metal's d and 0.7 for a metal's p."}, "notes": ["Our DFT code projects the states on free atoms' orbitals, made orthogonal by Löwdin's method, and our own script averages over energy, so counts and shares are approximate.", "A shell's centre is the mean energy of the middle 80% of its filled states, over all its element's atoms, and its marks are the means around their 10% and 90% points. Its count includes its share of the bonds, so a formally empty shell has one too.", "What a shell has below the lowest energy that is counted, as in the 2s bands of N, O and F, is left out, so its count can be short.", "Energies are from the valence-band top, and states are counted down to −12 eV, or −17 for Rb 4p. A shell may have gaps between its marks, so its centre is a mean and needn't be a level. Weight in a distant band can pull a mark far out, and the centre too.", "The shares of the highest filled and the lowest empty state are means over any states that are degenerate with them. Those within 0.3 eV can differ, since a flatter band nearby can outweigh that state.", "The rest of the states lies in shells that aren't named, such as most elements' outer s, or in no orbital, as between the atoms. Most metals' empty p shells aren't projected on, so their neighbours' counts and shares take in part of that weight.", "The d shell of Lu is wide enough to take in part of the neighbours' states, so its weight in the filled states can be too high.", "r²SCAN puts Lu's filled 4f levels too high, so their centre is too shallow, and their share of the highest filled states can be too high.", "These states are calculated without spin–orbit coupling, which would split Lu 4f, Rb 4p and Se 4p.", "The remaining notes are on the crystal's structure and ground state.", "The gap in r²SCAN is typically 20 to 30% too narrow, by our tests."], "values": {"filled_shells": {"Rb 4p": {"electrons_per_atom": 6.0, "centre_eV": -8.8, "lower_mark_eV": -8.9, "upper_mark_eV": -8.7}, "Lu 5d": {"electrons_per_atom": 1.3, "centre_eV": -3.33, "lower_mark_eV": -7.7, "upper_mark_eV": -1.1}, "Lu 4f": {"electrons_per_atom": 14.0, "centre_eV": -1.9, "lower_mark_eV": -2.3, "upper_mark_eV": -1.3}, "Se 4p": {"electrons_per_atom": 2.1, "centre_eV": -4.68, "lower_mark_eV": -5.9, "upper_mark_eV": -0.9}, "O 2p": {"electrons_per_atom": 4.9, "centre_eV": -2.43, "lower_mark_eV": -5.8, "upper_mark_eV": -0.6}}, "shares_within_0.3_eV_of_the_valence_band_top_percent": {"O 2p": 68, "Se 4p": 12, "Lu 4f": 4, "Lu 5d": 1, "the rest": 14}, "shares_within_0.3_eV_of_the_conduction_band_bottom_percent": {"Se 4p": 46, "O 2p": 18, "Lu 5d": 8, "the rest": 28}, "shares_of_the_highest_filled_state_percent": {"O 2p": 67, "Se 4p": 11, "Lu 4f": 7, "Lu 5d": 1, "the rest": 15}, "shares_of_the_lowest_empty_state_percent": {"Se 4p": 45, "O 2p": 17, "Lu 5d": 10, "the rest": 29}}, "structure": {"cell": {"a": 5.765, "c": 12.327}, "sites": [["Rb", "2b", "1/3", "2/3", 0], ["Lu", "2b", "1/3", "2/3", 0.3094], ["Se", "2a", 0, 0, 0.3512], ["Se", "2b", "1/3", "2/3", 0.65], ["O", "6c", 0.1523, 0.8477, 0.4142], ["O", "6c", 0.4862, 0.5138, 0.7096]], "relaxed_in": "r²SCAN", "starting_structure": "a guess, made by putting other elements into another crystal's structure, and relaxing or resizing it with learned potentials"}, "ground_state": {"method": "r²SCAN", "program": "our DFT code", "energy_above_hull_meV_per_atom": 0, "magnetic_order": "none"}, "notes_on_the_results": {"notes": ["The highest energy at which Rb 4p holds most of the states is −8.68 eV, and the next band begins 2.90 eV above that."]}, "run_times": {"this_property": ["Our DFT code, r²SCAN single point with density of states (20 atoms, 75 k-points, 605-point k-mesh for the density of states): 57 s on 16 vCPUs (Intel Xeon)."]}}